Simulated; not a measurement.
{"property": "ideal shear strength", "host": "W5Si3", "host_structure": "W5Si3-type", "load": "shear on (0 1 0) along [0 0 1]", "series": ["Ideal strengths of W5Si3-type W5Si3", "The ideal strength of W5Si3-type crystals in shear on (0 1 0) along [0 0 1]"], "definition": "The crystal's (0 1 0) planes, whose normal is z, are sheared evenly towards [0 0 1], which is x, with its atoms and the other five stresses relaxed. The ideal strength is the first peak of the true stress against the engineering strain, along a path that keeps the cell's periodicity and the symmetry that the load leaves. It is an upper bound for a crystal with no defects, and real ones usually fail far below it.", "method": "r²SCAN, PBEsol and RPBE each relaxed the crystal and followed its own path, in VASP 6.6.1 (a patched build), in a cell of 16 atoms with 375 k-points and Methfessel–Paxton smearing of 0.2 eV. All values are from plane waves to 600 eV and the PAW datasets W_sv_GW and Si. Stresses were corrected for the basis's Pulay stress. An optimiser of ours relaxed whatever the load's symmetry leaves free, until what was left should change the stress by about 1% or 0.02 GPa, though a point, even the peak, can be some 6% high where the crystal is about to give way. The highest point was then nudged, within that symmetry, and relaxed again more tightly. A fall of under 2% or 0.12 GPa isn't counted as a peak. The peak is the highest calculated point, so its strain can be off by half a step, and its stress can be about 2% low. The runs had no spin, and at the highest stress a start from parallel moments found no lower state. r²SCAN's path was tested near its highest stress, and further back if it was unstable there. The test took the phonons by finite displacements (Phonopy), at Γ alone, and long waves in every direction from the elastic constants under that stress. It misses instabilities at other wavevectors, and any that has healed by that strain. Wavevectors are in the conventional cell's reciprocal vectors. There is no spin–orbit coupling, zero-point motion or temperature.", "known_errors": "On the cases calculated so far, the main method missed its check against published measurements, most of them taken from abstracts or at second hand: a crystal's lowest limit in shear differed from the stress at an indenter's first pop-in by 38% (1.9 GPa) at the median of 22 crystals, and was the higher in 12, and the order was right in 83% of the pairs whose measurements differ by over 30%. In a sample of cases, a finer k-mesh with less smearing moved most peaks by under 1%, but several metals' by up to 7%. Where a curve pauses, the mesh can also decide whether that pause counts as the first peak, and so change the value severalfold. Single points in a second code, our DFT code, on the same structures gave most peak stresses within 2%, and all over 1 GPa within 6%. A metal's first slope is less certain than its peak. ", "peak_stress_GPa": {"r2SCAN": 18.2, "PBEsol": 17.4, "RPBE": 15.9}, "agreement": "The methods span 2.3 GPa, or 13% of their mean size.", "strain_at_the_peak_percent": {"r2SCAN": 22.6, "PBEsol": 22.5, "RPBE": 22.8}, "how_the_path_ends": {"r2SCAN, PBEsol and RPBE": "The stress passes through a smooth peak."}, "earlier_instability": "In r²SCAN no tested phonon or long wave is clearly unstable at a strain of 21.0%, where the stress is 100% of its highest.", "peak_stress_over_modulus_under_this_load_r2SCAN": 0.158, "unstrained_crystal": {"space_group": "I4/mcm (140)", "conventional_cell_to_which_the_indices_refer": {"r2SCAN": {"a_ang": 9.614, "c_ang": 4.937}, "PBEsol": {"a_ang": 9.599, "c_ang": 4.927}, "RPBE": {"a_ang": 9.704, "c_ang": 4.996}}, "modulus_under_this_load_from_the_elastic_constants_r2SCAN_GPa": 115, "the_same_from_a_parabola_through_the_path's_first_three_points_r2SCAN_GPa": 114, "structure_r2SCAN": {"cell_ang": [[2.469, -4.807, 4.807], [2.469, 4.807, -4.807], [-2.469, 4.807, 4.807]], "atoms_ang": ["W 1.234 0.000 4.807", "W 1.234 4.807 0.000", "W 0.000 0.726 2.150", "W 2.469 4.081 2.657", "W 0.000 7.464 0.726", "W 2.469 -2.657 4.081", "W 2.469 -0.726 2.150", "W 0.000 5.533 2.657", "W 2.469 2.150 0.726", "W 0.000 2.657 4.081", "Si 1.234 0.000 0.000", "Si 3.703 0.000 0.000", "Si 0.000 1.613 6.420", "Si 2.469 3.194 -1.613", "Si 0.000 3.194 1.613", "Si 2.469 1.613 3.194"]}}, "path_r2SCAN": {"columns": ["strain_percent", "stress_GPa", "energy_meV_per_atom", "volume_change_percent", "strain_along_z_percent", "the_W–Si_bond_that_stretches_most_ang"], "rows": ["0.0 | 0.0 | 0.0 | 0.0 | 0.0 | 2.823", "1.4 | 1.6 | 1.0 | 0.0 | 0.0 | 2.844", "3.5 | 4.02 | 6.3 | 0.1 | 0.0 | 2.876", "7.0 | 7.96 | 24.9 | 0.3 | 0.2 | 2.93", "10.5 | 11.6 | 55.4 | 0.6 | 0.5 | 2.986", "14.0 | 14.7 | 96.2 | 1.0 | 0.8 | 3.048", "17.5 | 17.0 | 145.1 | 1.5 | 1.1 | 3.124", "21.0 | 18.2 | 198.7 | 2.1 | 1.5 | 3.218", "22.6 | 18.2 | 223.8 | 2.3 | 1.7 | 3.27", "24.5 | 18.1 | 253.3 | 2.7 | 2.0 | 3.321", "28.0 | 17.8 | 306.9 | 3.4 | 2.5 | 3.414"]}, "tests_of_stability_r2SCAN": {"columns": ["strain_percent", "lowest_phonon", "stiffness_of_the_softest_long_wave_GPa"], "rows": ["21.0 | 2.21 THz at Γ | 7.0"]}, "path_PBEsol_strain_percent_and_stress_GPa": "0.0 0.0; 1.4 1.54; 3.5 3.86; 7.0 7.65; 10.5 11.1; 14.0 14.1; 17.5 16.3; 21.0 17.3; 22.5 17.4; 24.5 17.3; 28.0 16.9", "path_RPBE_strain_percent_and_stress_GPa": "0.0 0.0; 1.4 1.39; 3.5 3.47; 7.0 6.89; 10.5 10.0; 14.0 12.7; 17.5 14.8; 21.0 15.9; 22.8 15.9; 24.5 15.9; 28.0 15.6; 31.5 15.4", "at_the_highest_stress_r2SCAN": {"space_group": "C2/c (15)", "stresses_xx_yy_zz_yz_xz_xy_GPa_tension_positive": [0.0, 0.0, -0.01, 0.0, 18.2, 0.0], "bonds_in_the_cell_with_their_lengths_unstrained_and_here_ang": ["4 W–Si: 2.82 to 3.27", "2 W–W: 2.86 to 3.29", "4 W–Si: 2.58 to 2.94", "4 W–W: 3.02 to 3.25", "4 W–Si: 2.59 to 2.75", "4 W–Si: 2.58 to 2.70", "4 W–Si: 2.53 to 2.61", "14 more sets", "4 W–Si: 2.58 to 2.45", "4 W–W: 3.02 to 2.81", "4 W–Si: 2.82 to 2.62"], "new_neighbours_ang": ["2 Si–Si: 2.84"], "structure": {"cell_ang": [[3.602, -4.749, 4.887], [1.428, 4.749, -4.887], [-1.428, 4.749, 4.887]], "atoms_ang": ["W 2.344 0.049 4.887", "W 1.257 4.700 0.000", "W 0.532 0.617 2.252", "W 3.070 4.132 2.635", "W 0.143 7.373 0.863", "W 3.459 -2.624 4.024", "W 3.047 -0.617 2.252", "W 0.555 5.366 2.635", "W 2.658 2.126 0.863", "W 0.944 2.624 4.024", "Si 1.257 -0.015 0.000", "Si 3.772 0.015 0.000", "Si 1.261 1.694 6.453", "Si 2.341 3.056 -1.566", "Si 0.174 3.056 1.566", "Si 3.428 1.694 3.321"]}}, "run_times": ["r²SCAN relaxation of the crystal, in VASP (16 atoms): 1,247 s on 32 vCPUs (AMD EPYC).", "r²SCAN relaxations along the path, in VASP, 5 runs (16 atoms): 1,274 to 1,766 s each on 32 vCPUs (AMD EPYC, Intel Xeon).", "r²SCAN single point at the peak, and a trial of moments, in VASP (16 atoms): 984 s on 32 vCPUs (AMD EPYC).", "r²SCAN phonons and stiffness of the unstrained crystal, in VASP (32 atoms): 10,341 s on 32 vCPUs (AMD EPYC).", "r²SCAN phonons and stiffness of the strained crystal, in VASP (16 atoms): 9,948 s on 32 vCPUs (AMD EPYC).", "PBEsol relaxation of the crystal, in VASP (16 atoms): 381 s on 32 vCPUs (AMD EPYC).", "PBEsol relaxations along the path, in VASP, 3 runs (16 atoms): 1,343 to 1,565 s each on 32 vCPUs (AMD EPYC).", "RPBE relaxation of the crystal, in VASP (16 atoms): 352 s on 32 vCPUs (AMD EPYC).", "RPBE relaxations along the path, in VASP, 4 runs (16 atoms): 905 to 1,456 s each on 32 vCPUs (AMD EPYC, Intel Xeon)."]}